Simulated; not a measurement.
{"property": "local vibrational modes of a defect", "host": "α-quartz SiO₂", "formula": "SiO2", "defect": "B on a site of Si paired with S on a site of O", "symbol": "B_Si–S_O", "charge": "+2", "space_group_of_the_host": "P3_221", "series": ["Local modes of B on a site of Si paired with another defect, in α-quartz SiO₂", "Local modes of B_Si–S_O in α-quartz SiO₂, by charge", "Local modes of B_Si–S_O(+2) across hosts"], "method": "Every value is calculated by DFT, and not measured, in the plane-wave PAW program VASP 6.6.1, and is in the meta-GGA r²SCAN unless it's under another method's name. The cell has 72 sites, on the lattice of r²SCAN in our DFT code, with one mean-value k-point, a cutoff of 500 eV and the PAW files B_GW, O_GW_new, S_GW and Si. Its charge has a uniform background, and its forces no correction for that. Each run began with a rough one in PBEsol, from neutral atoms, whose mismatch in charge can set off a BRMIX warning there. The form and spin that it starts from were the lowest at this charge in HSE06, in a search of many sites, shapes and spins in our DFT code, on an earlier build, in which this charge is stable for some Fermi levels. That leaves out states whose carrier spreads into the host's bands. Such a search misses a lower form in about 4% of cases. r²SCAN relaxed that start, and moved the light atom (B#1) by ±0.02 Å along three axes. The other force constants began as the perfect supercell's in r²SCAN, with guessed springs for new bonds. Those that a local mode needs were then calculated, by further moves along it, until at least 95% of it lay along calculated moves. That analysis is by our own code. To compare methods, the screened hybrid HSE06 and the GGAs PBEsol and RPBE were each set to relax the defect in that cell, and to move it there along the highest of those modes, up to three (only the highest of a degenerate set), allowing for a small change in their shape. All keep that one lattice. Each method's own would change its values. There is no dispersion term, spin–orbit coupling, temperature or zero-point expansion of the lattice.", "lab_check": "For modes of heavier atoms, r²SCAN passed a check against 45 measured lines in semiconductors, with none in an oxide. It found no mode for one. Its harmonic values of the rest were 2.0% off on average and 9% at worst, and its changes between defects in one host were 8% off, with the right sign in 269 of the 270 that were over 3%. HSE06 was about 2% off, and PBEsol and RPBE 3 to 4% too low. Over both H and heavier atoms, 45 isotope shifts were 4.6% off. Most of the measured lines were read in abstracts, reviews and tables, and no mode in a gap of the host's bands was among them.", "known_error": "In 95 defects in oxides, nitrides and other crystals with wide gaps, a cell of about twice this size changed local modes by 0.5% on average and 2.6% at most, but for one that relaxed otherwise. A 2×2×2 k-mesh changed those of about 120 defects by 0.2% on average and 3% at most. Harder PAW files at 950 eV changed 115 defects' modes by 0.5% on average and 7% at most. Moving every atom changed three defects' by at most 0.2%. A mode near a band's edge can count as local in one cell and not in another, and one can be missed if it's weakly localised, above all in a gap, or if it lies mostly on a displaced neighbour. Under 1,000 cm⁻¹ HSE06's values, which come from its forces, are now and then rough. ", "definitions": "A local mode here lies outside the perfect crystal's phonon bands (over 1% above their top, or in a gap and 2.5% clear of them), and has at least 30% of its kinetic energy on the light atoms and their neighbours. The defect's other atoms may have modes of their own, which are given apart, and only where they were calculated and lie over 2% above the bands. The point group is that of the atoms within about 3 Å of the defect, to 0.05 Å. Modes that it makes degenerate are given as one, at their mean, since the cell's shape and its k-points can split them, and can lower the point group too. Wavenumbers are harmonic unless they're called anharmonic, and are for each element's commonest isotope. Whether a mode shows in infrared absorption or Raman scattering isn't calculated. A light atom's force constants and own wavenumbers are with every other atom held, along its three principal axes, and aren't lines of a spectrum. Its quartiles are those of the wavenumbers among which its kinetic energy along that axis is shared once all atoms move. Inside the host's bands these are rough, since they rest mostly on the perfect crystal's force constants, and are no sharp lines. A small v is a vacancy.", "notes": ["In the search this charge was not stable in r²SCAN, so it may not occur in equilibrium."], "structure_in_r²SCAN": {"shape": "One S lies between the sites, with 1 O at 1.59 Å and 1 Si at 2.34 Å. One B lies between the sites, with 3 O at 1.33 to 1.55 Å. A 4-fold site of Si is empty, 1.54 Å from the S and 2.01 Å from the B. Those two atoms are 3.47 Å apart.", "point_group": "C1", "atoms_Å": {"B#1": "0.000 0.000 0.000", "O#2": "-1.250 0.110 -0.431", "O#3": "0.456 -0.964 0.804", "O#4": "1.024 1.069 -0.457", "S#5": "-1.812 -2.808 0.945", "O#6": "2.868 1.307 -2.551", "O#7": "-1.573 -2.738 -0.626"}, "largest_force_left_eV/Å": 0.008}, "electrons_in_r²SCAN": {"net_spin_μB": 1, "moments_in_the_atoms'_spheres_μB": {"S#5": 0.47, "O#7": 0.17}, "least_gap_within_one_spin_at_the_k_point_eV": 2.06, "energies_of_other_net_spins_above_it_unrelaxed_eV": {"3 μB": 3.89}}, "top_of_the_host's_phonon_bands_in_r²SCAN": "1226 cm⁻¹, from the force constants of a perfect cell of 144 sites. Those lack the long-range field of the longest longitudinal optical waves, which may lie higher, or in a gap. Without that field a gap among the optical bands can also close, and a mode in it then isn't listed.", "local_modes": [{"r²SCAN_wavenumber_cm⁻¹": 1486, "degeneracy": 1, "lies": "21% above the host's phonon bands", "shares_of_its_kinetic_energy": {"B#1": 0.64, "O#2": 0.19, "O#3": 0.12}, "moves_for_a_longest_of_1": {"B#1": "0.76 -0.40 0.51", "O#2": "-0.41 0.06 -0.18", "O#3": "-0.15 0.24 -0.23"}, "changes_of_bonds_with_those_moves": {"B#1–O#2": 1.37, "B#1–O#3": -1.22}, "direction_of_B#1's_move": "59° from the c axis", "isotopes_in_r²SCAN": [{"change": "¹⁰B in place of ¹¹B at B#1", "wavenumber_cm⁻¹": 1533, "shift_cm⁻¹": 47.0}], "by_method_cm⁻¹": {"r²SCAN": 1486, "HSE06": 1500, "PBEsol": 1463, "RPBE": 1445, "r²SCAN with harder PAW files at 950 eV": 1499}, "methods'_range_as_%_of_their_mean": 3.8}, {"r²SCAN_wavenumber_cm⁻¹": 1277, "degeneracy": 1, "lies": "4% above the host's phonon bands, but so near them that the longest longitudinal optical waves, which the cell lacks, may reach it", "motion": "It mainly stretches O#3–B#1.", "shares_of_its_kinetic_energy": {"O#3": 0.29, "O#2": 0.22, "B#1": 0.15, "O#6": 0.06}, "moves_for_a_longest_of_1": {"B#1": "0.47 0.67 -0.34", "O#2": "-0.78 0.11 -0.38", "O#3": "0.40 -0.64 0.66", "O#4": "0.05 0.05 0.00", "O#6": "0.20 0.31 -0.29"}, "changes_of_bonds_with_those_moves": {"B#1–O#2": 1.15, "B#1–O#3": 1.52, "B#1–O#4": -0.8}, "isotopes_in_r²SCAN": [{"change": "¹⁰B in place of ¹¹B at B#1", "wavenumber_cm⁻¹": 1287, "shift_cm⁻¹": 10.3}], "by_method_cm⁻¹": {"r²SCAN": 1277, "HSE06": 1298, "PBEsol": 1259, "RPBE": 1240, "r²SCAN with harder PAW files at 950 eV": 1286}, "methods'_range_as_%_of_their_mean": 4.5}], "light_atoms_in_r²SCAN": [{"atom": "B#1", "neighbours_Å": {"O#2": 1.327, "O#3": 1.336, "O#4": 1.549}, "principal_axes": [{"axis": "-0.75 0.42 -0.52", "force_constant_eV/Å²": 64.1, "own_wavenumber_cm⁻¹": 1258, "quartiles_cm⁻¹": [800, 1490, 1490]}, {"axis": "0.62 0.71 -0.32", "force_constant_eV/Å²": 28.0, "own_wavenumber_cm⁻¹": 832, "quartiles_cm⁻¹": [600, 820, 860]}, {"axis": "-0.23 0.56 0.79", "force_constant_eV/Å²": 13.0, "own_wavenumber_cm⁻¹": 566, "quartiles_cm⁻¹": [490, 580, 590]}]}], "bonds_by_method_Å": {"mean from B#1 to O#2 and O#3": {"r²SCAN": 1.331, "HSE06": 1.329, "PBEsol": 1.337, "RPBE": 1.341, "r²SCAN with harder PAW files at 950 eV": 1.333}}, "host_crystal": {"primitive_cell_Å": ["4.9192 0.0000 0.0000", "-2.4596 4.2602 0.0000", "0.0000 0.0000 5.4160"], "supercell_matrices": {"72 sites": [[-1, -2, -1], [1, 2, -1], [2, 0, -1]]}}, "run_times": ["r²SCAN relaxation, force constants and local modes, in VASP, in the small cell (72 atoms): 3,962 s on 16 vCPUs (AMD EPYC).", "HSE06 relaxation and displacements, in VASP, in the small cell (72 atoms): 4,874 s on 32 vCPUs (AMD EPYC).", "PBEsol relaxation and displacements, in VASP, in the small cell (72 atoms): 849 s on 16 vCPUs (AMD EPYC).", "RPBE relaxation and displacements, in VASP, in the small cell (72 atoms): 1,129 s on 16 vCPUs (AMD EPYC).", "r²SCAN relaxation and displacements, in VASP, in the small cell, with harder PAW files at 950 eV (72 atoms): 12,498 s on 16 vCPUs (Intel Xeon).", "r²SCAN single point at another spin, in VASP, in the small cell (72 atoms): 82 s on 16 vCPUs (Intel Xeon)."]}